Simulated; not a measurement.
{"series": "Reactions of Ir(acac)(cod) in the gas: exchange at Ir–acac", "what_changes": "the other molecule", "about": "These values are gathered from the members' own records, and the series may have further members that aren't given here. A pair of members is compared in the methods that have both. The methods disagree on it if two put it in opposite orders, each by more than any stated margin, and it's otherwise too close to tell if one is within that margin. Signs are counted likewise. A percentage is null where the mean size is within the margin. Agreement between methods doesn't show that they're right.", "quantities": [{"quantity": "the reaction's enthalpy at 298 K, in kJ/mol", "methods_and_checks": ["Single points in def2-TZVPD in PySCF, on ωB97X-D3(BJ) structures (or in a few cases ωB97X-V's) that the learned potential OrbMol-v2 proposed, with harmonic thermal terms. Each is one reaction of free molecules in the gas, which was listed by rule, and the pair may react faster in another way. Against measurements on small molecules, ωB97M-V missed three of our five marks. Its reaction enthalpies are off by 7 kJ/mol on average (8%) in 27 cases with no transition metal, which passed, and by 20 (24%) in 14 with one, which missed. Its 16 rates of abstraction are off threefold on average, which passed. Its 12 other rates are off twentyfold, and their changes between like cases by 106%, which missed. The worst are its only two of transition metals: Ti(NMe2)4 with NH3 is ten million times too slow, for no known reason, and Fe(CO)4 with H2, which changes spin, 20,000 times too fast. Its 20 activation energies are off by 7 kJ/mol (42%), which missed. In that order CCSD(T), which lacks that Ti case, is off by 6%, 16%, elevenfold, eightfold and 21%. Four more cases have no calculated rate. Nearly all the rates are of silanes and germanes, and none is of Mo, W, Ru, Rh or Ir, nor of an exchange between centres, a silylation, an addition to an oxo or a transfer of O."], "members": [{"member": "Ir(acac)(cod) + (CH3)2NNH2 → Ir(CH3N(CH3)NH)(cod) + Hacac (acac is acetylacetonate, C5H7O2) (cod is 1,5-cyclooctadiene, C8H12)", "ωB97M-V": 101.0, "PW6B95-D3(BJ)": 97.7, "PBE0-D3(BJ)": 92.2, "r²SCAN-D4": 95.2}, {"member": "Ir(acac)(cod) + (CH3)3CNH2 → Ir((CH3)3CNH)(cod) + Hacac (acac is acetylacetonate, C5H7O2) (cod is 1,5-cyclooctadiene, C8H12)", "ωB97M-V": 150.7, "PW6B95-D3(BJ)": 145.5, "PBE0-D3(BJ)": 138.6, "r²SCAN-D4": 145.4}, {"member": "Ir(acac)(cod) + Al(C2H5)3 → Ir(C2H5)(cod) + Al(C2H5)2(acac) (acac is acetylacetonate, C5H7O2) (cod is 1,5-cyclooctadiene, C8H12)", "ωB97M-V": -79.4, "PW6B95-D3(BJ)": -85.6, "PBE0-D3(BJ)": -81.9, "r²SCAN-D4": -83.9}, {"member": "Ir(acac)(cod) + Al(CH3)2Cl → Ir(cod)Cl + Al(acac)(CH3)2 (acac is acetylacetonate, C5H7O2) (cod is 1,5-cyclooctadiene, C8H12)", "note": "Its own record has doubts.", "ωB97M-V": -23.1, "PW6B95-D3(BJ)": -33.3, "PBE0-D3(BJ)": -29.5, "r²SCAN-D4": -27.1}, {"member": "Ir(acac)(cod) + Al(CH3)3 → Ir(CH3)(cod) + Al(acac)(CH3)2 (acac is acetylacetonate, C5H7O2) (cod is 1,5-cyclooctadiene, C8H12)", "note": "Its own record has doubts.", "ωB97M-V": -38.8, "PW6B95-D3(BJ)": -46.8, "PBE0-D3(BJ)": -43.4, "r²SCAN-D4": -43.3}, {"member": "Ir(acac)(cod) + AlCl3 → Ir(cod)Cl + Al(acac)Cl2 (acac is acetylacetonate, C5H7O2) (cod is 1,5-cyclooctadiene, C8H12)", "note": "Its own record has doubts.", "ωB97M-V": -66.4, "PW6B95-D3(BJ)": -76.6, "PBE0-D3(BJ)": -73.8, "r²SCAN-D4": -70.1}, {"member": "Ir(acac)(cod) + AlH(CH3)2 → IrH(cod) + Al(acac)(CH3)2 (acac is acetylacetonate, C5H7O2) (cod is 1,5-cyclooctadiene, C8H12)", "note": "Its own record has doubts.", "ωB97M-V": -62.6, "PW6B95-D3(BJ)": -69.0, "PBE0-D3(BJ)": -65.7, "r²SCAN-D4": -66.1}, {"member": "Ir(acac)(cod) + AlH3 → IrH(cod) + AlH2(acac) (acac is acetylacetonate, C5H7O2) (cod is 1,5-cyclooctadiene, C8H12)", "note": "Its own record has doubts.", "ωB97M-V": -61.6, "PW6B95-D3(BJ)": -69.9, "PBE0-D3(BJ)": -66.4, "r²SCAN-D4": -66.7}, {"member": "Ir(acac)(cod) + AlI3 → Ir(cod)I + Al(acac)I2 (acac is acetylacetonate, C5H7O2) (cod is 1,5-cyclooctadiene, C8H12)", "note": "Its own record has doubts.", "ωB97M-V": -93.1, "PW6B95-D3(BJ)": -99.1, "PBE0-D3(BJ)": -96.2, "r²SCAN-D4": -93.8}, {"member": "Ir(acac)(cod) + BCl3 → Ir(cod)Cl + BCl2OC(CH3)(CHC(CH3)(O)) (acac is acetylacetonate, C5H7O2) (cod is 1,5-cyclooctadiene, C8H12)", "note": "Its own record has doubts.", "ωB97M-V": -27.2, "PW6B95-D3(BJ)": -32.3, "PBE0-D3(BJ)": -33.0, "r²SCAN-D4": -23.5}, {"member": "Ir(acac)(cod) + BH3 → IrH(cod) + BH2OC(CH3)(CHC(CH3)(O)) (acac is acetylacetonate, C5H7O2) (cod is 1,5-cyclooctadiene, C8H12)", "note": "Its own record has doubts.", "ωB97M-V": 19.9, "PW6B95-D3(BJ)": 8.5, "PBE0-D3(BJ)": 8.2, "r²SCAN-D4": 18.0}, {"member": "Ir(acac)(cod) + CH3CH(CH3)OH → Ir(CH3CH(CH3)O)(cod) + Hacac (acac is acetylacetonate, C5H7O2) (cod is 1,5-cyclooctadiene, C8H12)", "ωB97M-V": 137.6, "PW6B95-D3(BJ)": 132.4, "PBE0-D3(BJ)": 128.8, "r²SCAN-D4": 129.0}, {"member": "Ir(acac)(cod) + CH3OH → Ir(CH3O)(cod) + Hacac (acac is acetylacetonate, C5H7O2) (cod is 1,5-cyclooctadiene, C8H12)", "ωB97M-V": 152.7, "PW6B95-D3(BJ)": 144.8, "PBE0-D3(BJ)": 141.7, "r²SCAN-D4": 142.4}, {"member": "Ir(acac)(cod) + H2O2 → Ir(OOH)(cod) + Hacac (acac is acetylacetonate, C5H7O2) (cod is 1,5-cyclooctadiene, C8H12)", "note": "Its own record has doubts.", "ωB97M-V": 112.6, "PW6B95-D3(BJ)": 107.0, "PBE0-D3(BJ)": 107.0, "r²SCAN-D4": 99.5}, {"member": "Ir(acac)(cod) + HCOOH → Ir(HCOO)(cod) + Hacac (acac is acetylacetonate, C5H7O2) (cod is 1,5-cyclooctadiene, C8H12)", "note": "Its own record has doubts.", "ωB97M-V": 49.9, "PBE0-D3(BJ)": 48.5, "r²SCAN-D4": 48.6}, {"member": "Ir(acac)(cod) + HCl → Ir(cod)Cl + Hacac (acac is acetylacetonate, C5H7O2) (cod is 1,5-cyclooctadiene, C8H12)", "ωB97M-V": 69.7, "PW6B95-D3(BJ)": 59.7, "PBE0-D3(BJ)": 55.9, "r²SCAN-D4": 65.3}, {"member": "Ir(acac)(cod) + HI → Ir(cod)I + Hacac (acac is acetylacetonate, C5H7O2) (cod is 1,5-cyclooctadiene, C8H12)", "ωB97M-V": 46.7, "PW6B95-D3(BJ)": 33.7, "PBE0-D3(BJ)": 28.5, "r²SCAN-D4": 42.7}, {"member": "Ir(acac)(cod) + HN(CH3)2 → Ir(N(CH3)2)(cod) + Hacac (acac is acetylacetonate, C5H7O2) (cod is 1,5-cyclooctadiene, C8H12)", "ωB97M-V": 167.1, "PW6B95-D3(BJ)": 159.8, "PBE0-D3(BJ)": 152.6, "r²SCAN-D4": 157.1}, {"member": "Ir(acac)(cod) + N2H4 → Ir(NH2NH)(cod) + Hacac (acac is acetylacetonate, C5H7O2) (cod is 1,5-cyclooctadiene, C8H12)", "ωB97M-V": 108.9, "PW6B95-D3(BJ)": 104.0, "PBE0-D3(BJ)": 99.1, "r²SCAN-D4": 102.2}, {"member": "Ir(acac)(cod) + Si2H6 → Ir(SiH3)(cod) + SiH3OC(CH3)(CHC(CH3)(O)) (acac is acetylacetonate, C5H7O2) (cod is 1,5-cyclooctadiene, C8H12)", "note": "Its own record has doubts.", "ωB97M-V": 117.6, "PW6B95-D3(BJ)": 114.1, "PBE0-D3(BJ)": 124.3, "r²SCAN-D4": 130.1}, {"member": "Ir(acac)(cod) + Si2H6 → IrH(cod) + CH3C(O)CHC(CH3)OSiH2SiH3 (acac is acetylacetonate, C5H7O2) (cod is 1,5-cyclooctadiene, C8H12)", "ωB97M-V": 159.5, "PW6B95-D3(BJ)": 155.6, "PBE0-D3(BJ)": 161.8, "r²SCAN-D4": 170.2}, {"member": "Ir(acac)(cod) + SiCl4 → Ir(cod)Cl + SiCl3OC(CH3)(CHC(CH3)(O)) (acac is acetylacetonate, C5H7O2) (cod is 1,5-cyclooctadiene, C8H12)", "ωB97M-V": 88.4, "PW6B95-D3(BJ)": 78.6, "PBE0-D3(BJ)": 83.8, "r²SCAN-D4": 89.7}, {"member": "Ir(acac)(cod) + SiH(CH3)3 → IrH(cod) + Si(CH3)3(OC(CH3)(CHC(CH3)(O))) (acac is acetylacetonate, C5H7O2) (cod is 1,5-cyclooctadiene, C8H12)", "note": "Its own record has doubts.", "ωB97M-V": 141.4, "PW6B95-D3(BJ)": 139.2, "PBE0-D3(BJ)": 142.2, "r²SCAN-D4": 150.3}, {"member": "Ir(acac)(cod) + SiH2Cl2 → Ir(SiHCl2)(cod) + Hacac (acac is acetylacetonate, C5H7O2) (cod is 1,5-cyclooctadiene, C8H12)", "note": "Its own record has doubts.", "ωB97M-V": 104.0, "PW6B95-D3(BJ)": 92.6, "PBE0-D3(BJ)": 88.2, "r²SCAN-D4": 101.7}, {"member": "Ir(acac)(cod) + SiH2Cl2 → Ir(cod)Cl + SiH2ClOC(CH3)(CHC(CH3)(O)) (acac is acetylacetonate, C5H7O2) (cod is 1,5-cyclooctadiene, C8H12)", "ωB97M-V": 83.2, "PW6B95-D3(BJ)": 73.2, "PBE0-D3(BJ)": 78.2, "r²SCAN-D4": 84.7}, {"member": "Ir(acac)(cod) + SiH2Cl2 → IrH(cod) + SiHCl2OC(CH3)(CHC(CH3)(O)) (acac is acetylacetonate, C5H7O2) (cod is 1,5-cyclooctadiene, C8H12)", "note": "Its own record has doubts.", "ωB97M-V": 118.9, "PW6B95-D3(BJ)": 114.9, "PBE0-D3(BJ)": 119.0, "r²SCAN-D4": 124.1}, {"member": "Ir(acac)(cod) + SiH2I2 → Ir(cod)I + SiH2IOC(CH3)(CHC(CH3)(O)) (acac is acetylacetonate, C5H7O2) (cod is 1,5-cyclooctadiene, C8H12)", "note": "Its own record has doubts.", "ωB97M-V": 43.8, "PW6B95-D3(BJ)": 35.0, "PBE0-D3(BJ)": 40.3, "r²SCAN-D4": 45.7}, {"member": "Ir(acac)(cod) + SiH3N(CH3)2 → Ir(N(CH3)2)(cod) + SiH3OC(CH3)(CHC(CH3)(O)) (acac is acetylacetonate, C5H7O2) (cod is 1,5-cyclooctadiene, C8H12)", "ωB97M-V": 171.6, "PW6B95-D3(BJ)": 162.9, "PBE0-D3(BJ)": 165.4, "r²SCAN-D4": 168.5}, {"member": "Ir(acac)(cod) + SiH4 → Ir(SiH3)(cod) + Hacac (acac is acetylacetonate, C5H7O2) (cod is 1,5-cyclooctadiene, C8H12)", "ωB97M-V": 166.3, "PW6B95-D3(BJ)": 155.7, "PBE0-D3(BJ)": 147.2, "r²SCAN-D4": 161.9}, {"member": "Ir(acac)(cod) + SiHCl3 → Ir(SiCl3)(cod) + Hacac (acac is acetylacetonate, C5H7O2) (cod is 1,5-cyclooctadiene, C8H12)", "note": "Its own record has doubts.", "ωB97M-V": 95.3, "PW6B95-D3(BJ)": 83.0, "PBE0-D3(BJ)": 79.2, "r²SCAN-D4": 93.3}, {"member": "Ir(acac)(cod) + TiCl4 → Ir(cod)Cl + Ti(acac)Cl3 (acac is acetylacetonate, C5H7O2) (cod is 1,5-cyclooctadiene, C8H12)", "note": "Its own record has doubts.", "ωB97M-V": 41.2, "PW6B95-D3(BJ)": 32.0, "PBE0-D3(BJ)": 34.6, "r²SCAN-D4": 39.9}, {"member": "Ir(acac)(cod) + Zn(C2H5)2 → Ir(C2H5)(cod) + Zn(C2H5)(acac) (acac is acetylacetonate, C5H7O2) (cod is 1,5-cyclooctadiene, C8H12)", "ωB97M-V": 41.6, "PW6B95-D3(BJ)": 36.2, "PBE0-D3(BJ)": 36.9, "r²SCAN-D4": 38.6}], "agreement": {"margin": 4.0, "all methods": {"on_each_member's_sign": {"agree": 32, "disagree": 0}, "on_each_pair's_order": {"agree": 466, "disagree": 9, "too_close_to_tell": 21}}, "PBE0-D3(BJ) against ωB97M-V": {"on_each_member's_sign": {"agree": 32, "disagree": 0}, "on_each_pair's_order": {"agree": 473, "disagree": 5, "too_close_to_tell": 18}, "mean_difference": -7.03, "mean_absolute_difference_as_percent_of_the_mean_size": 8.3, "mean_absolute_difference_in_changes_between_members_as_percent_of_their_mean_size": 7.3}, "r²SCAN-D4 against ωB97M-V": {"on_each_member's_sign": {"agree": 32, "disagree": 0}, "on_each_pair's_order": {"agree": 469, "disagree": 4, "too_close_to_tell": 23}, "mean_difference": -2.12, "mean_absolute_difference_as_percent_of_the_mean_size": 5.4, "mean_absolute_difference_in_changes_between_members_as_percent_of_their_mean_size": 6.6}, "PW6B95-D3(BJ) against ωB97M-V": {"on_each_member's_sign": {"agree": 31, "disagree": 0}, "on_each_pair's_order": {"agree": 448, "disagree": 0, "too_close_to_tell": 17}, "mean_difference": -7.55, "mean_absolute_difference_as_percent_of_the_mean_size": 8.1, "mean_absolute_difference_in_changes_between_members_as_percent_of_their_mean_size": 3.6}}}, {"quantity": "the enthalpy of the fastest path's highest saddle over the free reactants at 298 K, in kJ/mol", "methods_and_checks": ["Single points in def2-TZVPD in PySCF, on ωB97X-D3(BJ) structures (or in a few cases ωB97X-V's) that the learned potential OrbMol-v2 proposed, with harmonic thermal terms. Each is one reaction of free molecules in the gas, which was listed by rule, and the pair may react faster in another way. Against measurements on small molecules, ωB97M-V missed three of our five marks. Its reaction enthalpies are off by 7 kJ/mol on average (8%) in 27 cases with no transition metal, which passed, and by 20 (24%) in 14 with one, which missed. Its 16 rates of abstraction are off threefold on average, which passed. Its 12 other rates are off twentyfold, and their changes between like cases by 106%, which missed. The worst are its only two of transition metals: Ti(NMe2)4 with NH3 is ten million times too slow, for no known reason, and Fe(CO)4 with H2, which changes spin, 20,000 times too fast. Its 20 activation energies are off by 7 kJ/mol (42%), which missed. In that order CCSD(T), which lacks that Ti case, is off by 6%, 16%, elevenfold, eightfold and 21%. Four more cases have no calculated rate. Nearly all the rates are of silanes and germanes, and none is of Mo, W, Ru, Rh or Ir, nor of an exchange between centres, a silylation, an addition to an oxo or a transfer of O."], "members": [{"member": "Ir(acac)(cod) + (CH3)2NNH2 → Ir(CH3N(CH3)NH)(cod) + Hacac (acac is acetylacetonate, C5H7O2) (cod is 1,5-cyclooctadiene, C8H12)", "ωB97M-V": 67.8, "PW6B95-D3(BJ)": 73.9, "PBE0-D3(BJ)": 62.8, "r²SCAN-D4": 57.3}, {"member": "Ir(acac)(cod) + Al(CH3)2Cl → Ir(cod)Cl + Al(acac)(CH3)2 (acac is acetylacetonate, C5H7O2) (cod is 1,5-cyclooctadiene, C8H12)", "note": "Its own record has doubts.", "ωB97M-V": -85.3, "PW6B95-D3(BJ)": -91.1, "PBE0-D3(BJ)": -82.3, "r²SCAN-D4": -82.0}, {"member": "Ir(acac)(cod) + Al(CH3)3 → Ir(CH3)(cod) + Al(acac)(CH3)2 (acac is acetylacetonate, C5H7O2) (cod is 1,5-cyclooctadiene, C8H12)", "note": "Its own record has doubts.", "ωB97M-V": -58.2, "PW6B95-D3(BJ)": -53.0, "PBE0-D3(BJ)": -50.0, "r²SCAN-D4": -50.5}, {"member": "Ir(acac)(cod) + AlCl3 → Ir(cod)Cl + Al(acac)Cl2 (acac is acetylacetonate, C5H7O2) (cod is 1,5-cyclooctadiene, C8H12)", "note": "Its own record has doubts.", "ωB97M-V": -24.2, "PW6B95-D3(BJ)": -23.3, "PBE0-D3(BJ)": -17.1, "r²SCAN-D4": -13.4}, {"member": "Ir(acac)(cod) + AlH3 → IrH(cod) + AlH2(acac) (acac is acetylacetonate, C5H7O2) (cod is 1,5-cyclooctadiene, C8H12)", "note": "Its own record has doubts.", "ωB97M-V": -172.0, "PW6B95-D3(BJ)": -172.9, "PBE0-D3(BJ)": -176.9, "r²SCAN-D4": -175.8}, {"member": "Ir(acac)(cod) + AlI3 → Ir(cod)I + Al(acac)I2 (acac is acetylacetonate, C5H7O2) (cod is 1,5-cyclooctadiene, C8H12)", "note": "Its own record has doubts.", "ωB97M-V": -76.5, "PW6B95-D3(BJ)": -79.4, "PBE0-D3(BJ)": -75.0, "r²SCAN-D4": -61.1}, {"member": "Ir(acac)(cod) + BCl3 → Ir(cod)Cl + BCl2OC(CH3)(CHC(CH3)(O)) (acac is acetylacetonate, C5H7O2) (cod is 1,5-cyclooctadiene, C8H12)", "note": "Its own record has doubts.", "ωB97M-V": -6.5, "PW6B95-D3(BJ)": 1.1, "PBE0-D3(BJ)": 1.0, "r²SCAN-D4": 2.8}, {"member": "Ir(acac)(cod) + BH3 → IrH(cod) + BH2OC(CH3)(CHC(CH3)(O)) (acac is acetylacetonate, C5H7O2) (cod is 1,5-cyclooctadiene, C8H12)", "note": "Its own record has doubts.", "ωB97M-V": -43.5, "PW6B95-D3(BJ)": -54.3, "PBE0-D3(BJ)": -59.3, "r²SCAN-D4": -63.1}, {"member": "Ir(acac)(cod) + H2O2 → Ir(OOH)(cod) + Hacac (acac is acetylacetonate, C5H7O2) (cod is 1,5-cyclooctadiene, C8H12)", "note": "Its own record has doubts.", "ωB97M-V": 35.1, "PW6B95-D3(BJ)": 40.4, "PBE0-D3(BJ)": 36.9, "r²SCAN-D4": 28.1}, {"member": "Ir(acac)(cod) + HCOOH → Ir(HCOO)(cod) + Hacac (acac is acetylacetonate, C5H7O2) (cod is 1,5-cyclooctadiene, C8H12)", "note": "Its own record has doubts.", "ωB97M-V": -5.0, "PW6B95-D3(BJ)": -2.0, "PBE0-D3(BJ)": -8.0, "r²SCAN-D4": -15.1}, {"member": "Ir(acac)(cod) + HCl → Ir(cod)Cl + Hacac (acac is acetylacetonate, C5H7O2) (cod is 1,5-cyclooctadiene, C8H12)", "ωB97M-V": 32.5, "PW6B95-D3(BJ)": 35.5, "PBE0-D3(BJ)": 26.9, "r²SCAN-D4": 24.2}, {"member": "Ir(acac)(cod) + HI → Ir(cod)I + Hacac (acac is acetylacetonate, C5H7O2) (cod is 1,5-cyclooctadiene, C8H12)", "ωB97M-V": 22.1, "PW6B95-D3(BJ)": 23.6, "PBE0-D3(BJ)": 14.1, "r²SCAN-D4": 16.0}, {"member": "Ir(acac)(cod) + N2H4 → Ir(NH2NH)(cod) + Hacac (acac is acetylacetonate, C5H7O2) (cod is 1,5-cyclooctadiene, C8H12)", "ωB97M-V": 77.1, "PW6B95-D3(BJ)": 77.5, "PBE0-D3(BJ)": 64.5, "r²SCAN-D4": 58.6}, {"member": "Ir(acac)(cod) + Si2H6 → Ir(SiH3)(cod) + SiH3OC(CH3)(CHC(CH3)(O)) (acac is acetylacetonate, C5H7O2) (cod is 1,5-cyclooctadiene, C8H12)", "note": "Its own record has doubts.", "ωB97M-V": 44.7, "PW6B95-D3(BJ)": 39.2, "PBE0-D3(BJ)": 41.8, "r²SCAN-D4": 45.5}, {"member": "Ir(acac)(cod) + Si2H6 → IrH(cod) + CH3C(O)CHC(CH3)OSiH2SiH3 (acac is acetylacetonate, C5H7O2) (cod is 1,5-cyclooctadiene, C8H12)", "ωB97M-V": 68.4, "PW6B95-D3(BJ)": 69.7, "PBE0-D3(BJ)": 70.6, "r²SCAN-D4": 71.3}, {"member": "Ir(acac)(cod) + SiH(CH3)3 → IrH(cod) + Si(CH3)3(OC(CH3)(CHC(CH3)(O))) (acac is acetylacetonate, C5H7O2) (cod is 1,5-cyclooctadiene, C8H12)", "note": "Its own record has doubts.", "ωB97M-V": 87.4, "PW6B95-D3(BJ)": 95.7, "PBE0-D3(BJ)": 96.8, "r²SCAN-D4": 97.2}, {"member": "Ir(acac)(cod) + SiH2Cl2 → Ir(SiHCl2)(cod) + Hacac (acac is acetylacetonate, C5H7O2) (cod is 1,5-cyclooctadiene, C8H12)", "note": "Its own record has doubts.", "ωB97M-V": 40.3, "PW6B95-D3(BJ)": 38.0, "PBE0-D3(BJ)": 22.5, "r²SCAN-D4": 19.4}, {"member": "Ir(acac)(cod) + SiH2Cl2 → Ir(cod)Cl + SiH2ClOC(CH3)(CHC(CH3)(O)) (acac is acetylacetonate, C5H7O2) (cod is 1,5-cyclooctadiene, C8H12)", "ωB97M-V": 57.1, "PW6B95-D3(BJ)": 58.9, "PBE0-D3(BJ)": 59.8, "r²SCAN-D4": 62.8}, {"member": "Ir(acac)(cod) + SiH2I2 → Ir(cod)I + SiH2IOC(CH3)(CHC(CH3)(O)) (acac is acetylacetonate, C5H7O2) (cod is 1,5-cyclooctadiene, C8H12)", "note": "Its own record has doubts.", "ωB97M-V": 50.5, "PW6B95-D3(BJ)": 49.7, "PBE0-D3(BJ)": 53.7, "r²SCAN-D4": 66.3}, {"member": "Ir(acac)(cod) + SiH4 → Ir(SiH3)(cod) + Hacac (acac is acetylacetonate, C5H7O2) (cod is 1,5-cyclooctadiene, C8H12)", "ωB97M-V": 77.7, "PW6B95-D3(BJ)": 74.7, "PBE0-D3(BJ)": 58.9, "r²SCAN-D4": 53.9}, {"member": "Ir(acac)(cod) + SiHCl3 → Ir(SiCl3)(cod) + Hacac (acac is acetylacetonate, C5H7O2) (cod is 1,5-cyclooctadiene, C8H12)", "note": "Its own record has doubts.", "ωB97M-V": 31.9, "PW6B95-D3(BJ)": 32.0, "PBE0-D3(BJ)": 20.0, "r²SCAN-D4": 18.2}, {"member": "Ir(acac)(cod) + TiCl4 → Ir(cod)Cl + Ti(acac)Cl3 (acac is acetylacetonate, C5H7O2) (cod is 1,5-cyclooctadiene, C8H12)", "note": "Its own record has doubts.", "ωB97M-V": -3.3, "PW6B95-D3(BJ)": -13.4, "PBE0-D3(BJ)": -0.8, "r²SCAN-D4": 4.3}], "agreement": {"margin": 4.0, "all methods": {"on_each_member's_sign": {"agree": 19, "disagree": 1, "too_close_to_tell": 2}, "on_each_pair's_order": {"agree": 201, "disagree": 13, "too_close_to_tell": 17}}, "PW6B95-D3(BJ) against ωB97M-V": {"on_each_member's_sign": {"agree": 19, "disagree": 0, "too_close_to_tell": 3}, "on_each_pair's_order": {"agree": 215, "disagree": 0, "too_close_to_tell": 16}, "mean_difference": 0.109, "mean_absolute_difference_as_percent_of_the_mean_size": 7.4, "mean_absolute_difference_in_changes_between_members_as_percent_of_their_mean_size": 8.2}, "PBE0-D3(BJ) against ωB97M-V": {"on_each_member's_sign": {"agree": 20, "disagree": 0, "too_close_to_tell": 2}, "on_each_pair's_order": {"agree": 213, "disagree": 5, "too_close_to_tell": 13}, "mean_difference": -2.6, "mean_absolute_difference_as_percent_of_the_mean_size": 13.3, "mean_absolute_difference_in_changes_between_members_as_percent_of_their_mean_size": 13.8}, "r²SCAN-D4 against ωB97M-V": {"on_each_member's_sign": {"agree": 20, "disagree": 0, "too_close_to_tell": 2}, "on_each_pair's_order": {"agree": 204, "disagree": 11, "too_close_to_tell": 16}, "mean_difference": -2.42, "mean_absolute_difference_as_percent_of_the_mean_size": 19.8, "mean_absolute_difference_in_changes_between_members_as_percent_of_their_mean_size": 20.0}}}]}